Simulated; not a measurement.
{"series": "The size of an interstitial Zn in crystals with a gap, at the charge +1", "what_changes": "the host", "about": "These values are gathered from the members' own records, and the series may have further members that aren't given here. A pair of members is compared in the methods that have both. The methods disagree on it if two put it in opposite orders, each by more than any stated margin, and it's otherwise too close to tell if one is within that margin. Signs are counted likewise. A percentage is null where the mean size is within the margin. Agreement between methods doesn't show that they're right.", "quantities": [{"quantity": "the relaxation volume with the Fermi level tied to the conduction band's edge, in Å³", "methods_and_checks": ["Plane-wave PAW DFT, from supercells' stresses, with each method on its own lattice. Against measurements, and as a share of their mean size, HSE06 missed the volumes of 12 dopants in Si, Ge, GaAs and diamond by 20% on average, the pressure shifts of 16 levels in Si, Ge, GaAs and InP by 19%, and the traceless dipoles of 6 defects in Si and diamond by 26%, with every clear sign right. Most of those levels' shifts are largely the band's own. No other host was checked, and so no oxide or nitride."], "members": [{"member": "SiGe ordered as zinc blende", "HSE06": 11.0, "DD-r²SCAN": 10.6, "r²SCAN": 10.5}, {"member": "germanium", "note": "This volume may depend on the supercell."}, {"member": "silicon", "HSE06": 8.1, "DD-r²SCAN": 7.6, "r²SCAN": 7.4}]}]}